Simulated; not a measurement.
{"property": "energy of slip along a plane", "host": "TiC", "host_structure": "rock-salt", "slip": "slip by 1/2[1 1 0] on (0 0 1)", "series": ["The slip by 1/2[1 1 0] on (0 0 1) in rock-salt crystals", "Slip in rock-salt TiC"], "definition": "It's the generalised stacking-fault energy: the excess over the perfect crystal, for each unit of area, as the crystal above a plane slips on that below. Its highest value is the unstable fault energy, and isn't a dislocation's Peierls barrier. On the straight path the atoms and the cell relax only along the normal. Its second half mirrors its first. No atom relaxes along the vector, and the plane keeps its smallest cell, so a lower route may exist.", "method": "r²SCAN, with plane waves and PAW, in a leaning periodic cell of 20 atoms with no vacuum, and one slip plane in its 22 Å. The learned potential PET-MAD mapped 121 shifts, up to 1.1 Å to either side of the straight path. It found no route over 4% lower, and r²SCAN's top fell by under 2% when it was shaken and freed sideways. The plane waves faded out smoothly about a cutoff of 390 eV, with Gaussian smearing of 0.2 eV, and energies are taken to zero width. It was relaxed on 11×11×2 (generalised) k-points, and its energy is on 18×18×2 (generalised). The DFT code's search for lower electronic states ran on each final structure, and included magnetic ones. PBEsol, RPBE and LDA repeated the highest points as single points on r²SCAN's structures, at 390, 390 and 390 eV. The structures were scaled by 0.992 for PBEsol, 1.007 for RPBE and 0.985 for LDA, which brings the pure host to that functional's own volume. There is no spin–orbit coupling, and no vibration or temperature. Neighbours are listed out to 2.64 Å, or to 1.22 times the nearest one's distance if that is more.", "known_errors": "The energy of slip hasn't been checked against measurements. Cells half as long again moved six curves' tops by 0.3% on average. A search on a wider grid, with about four times the points, found no lower unbroken path for any of 20 curves drawn at random.", "geometry_r2SCAN": {"vector_in_the_printed_cells_ang": [0.0, 3.06, 0.0], "its_length_ang": 3.06, "gap_between_the_atomic_planes_ang": 2.164}, "straight_path": {"highest_energy_mJ_per_m2": {"r2SCAN": 3177, "PBEsol": 3172, "RPBE": 2800, "LDA": 3337}, "agreement": "The methods agree on the sign. They span 537, or 17% of their mean size.", "its_share_of_the_vector": 0.5, "steepest_slope_r2SCAN_GPa": 31.22, "curve_r2SCAN": {"share_of_the_vector": [0.083, 0.167, 0.25, 0.333, 0.417, 0.5], "energy_mJ_per_m2": [299, 1010, 1791, 2468, 2981, 3177], "restoring_stress_GPa": [22.09, 31.08, 29.06, 23.56, 15.29, 0.0], "expansion_along_the_normal_ang": [0.02, 0.07, 0.14, 0.2, 0.28, 0.5], "shortest_distance_across_the_plane_ang": ["C–Ti 2.21", "C–Ti 2.32", "Ti–C 2.47", "C–Ti 2.62", "C–Ti 2.79", "C–C 3.03"]}, "at_the_highest_point_r2SCAN": {"on_the_coarser_mesh_mJ_per_m2": 3180, "nearest_inequivalent_atoms": [{"element": "C", "height_ang": -3.53, "neighbours_ang": "1 Ti at 2.085, 4 Ti at 2.164, 1 Ti at 2.193", "bader_charge_e": -1.81}, {"element": "C", "height_ang": -1.35, "neighbours_ang": "4 Ti at 2.166, 1 Ti at 2.220", "bader_charge_e": -1.69}, {"element": "C", "height_ang": 1.26, "neighbours_ang": "4 Ti at 2.166, 1 Ti at 2.220", "bader_charge_e": -1.69}, {"element": "Ti", "height_ang": 1.35, "neighbours_ang": "1 C at 2.085, 4 C at 2.166", "bader_charge_e": 1.75}, {"element": "C", "height_ang": 3.44, "neighbours_ang": "1 Ti at 2.085, 4 Ti at 2.164, 1 Ti at 2.193", "bader_charge_e": -1.81}, {"element": "Ti", "height_ang": 3.48, "neighbours_ang": "1 C at 2.122, 4 C at 2.164, 1 C at 2.220", "bader_charge_e": 1.78}], "cell_ang": [[3.06, 0.0, 0.0], [0.0, 3.06, 0.0], [0.0, -1.53, 22.134]], "atoms_ang": ["Ti 1.530 1.530 0.860", "C 0.000 0.000 0.865", "Ti 0.000 0.000 3.016", "C 1.530 1.530 3.028", "Ti 1.530 1.530 5.174", "C 0.000 0.000 5.199", "Ti 0.000 0.000 7.321", "C 1.530 1.530 7.367", "Ti 1.530 1.530 9.452", "C 0.000 0.000 9.541", "Ti 0.000 1.530 12.246", "C 1.530 0.000 12.157", "Ti 1.530 0.000 14.377", "C 0.000 1.530 14.331", "Ti 0.000 1.530 16.524", "C 1.530 0.000 16.498", "Ti 1.530 0.000 18.682", "C 0.000 1.530 18.669", "Ti 0.000 1.530 20.838", "C 1.530 0.000 20.833"]}}, "perfect_crystal_r2SCAN": {"space_group": "Fm-3m (225)", "unstrained_cell_to_which_the_indices_refer": {"a_ang": 4.328, "b_ang": 4.328, "c_ang": 4.328, "alpha": 90.0, "beta": 90.0, "gamma": 90.0}, "bulk_modulus_at_fixed_shape_and_sites_GPa": 263, "atoms": [{"element": "Ti", "neighbours_ang": "6 C at 2.164", "bader_charge_e": 1.79}, {"element": "C", "neighbours_ang": "6 Ti at 2.164", "bader_charge_e": -1.79}]}, "run_times": ["r²SCAN relaxation of the perfect crystal, in the DFT code (2 atoms): 14 s on 8 vCPUs (AMD EPYC).", "a search of paths of slip on the learned potential PET-MAD (12 atoms): 37 s on 16 vCPUs (AMD EPYC).", "r²SCAN single points of the perfect crystal, in the DFT code (20 atoms): 174 s on 8 vCPUs (Intel Xeon).", "r²SCAN relaxations and single points along a slip, in the DFT code, 2 runs (20 atoms): 618 to 888 s each on 16 vCPUs (Intel Xeon).", "PBEsol search for the perfect crystal's volume, in the DFT code (2 atoms): 12 s on 8 vCPUs (AMD EPYC 9755).", "PBEsol single points on r²SCAN's structures, in the DFT code (20 atoms): 97 s on 16 vCPUs (Intel Xeon).", "RPBE search for the perfect crystal's volume, in the DFT code (2 atoms): 7 s on 8 vCPUs (AMD EPYC 9755).", "RPBE single points on r²SCAN's structures, in the DFT code (20 atoms): 183 s on 16 vCPUs (Intel Xeon).", "LDA search for the perfect crystal's volume, in the DFT code (2 atoms): 5 s on 8 vCPUs (AMD EPYC 9755).", "LDA single points on r²SCAN's structures, in the DFT code (20 atoms): 83 s on 16 vCPUs (AMD EPYC 9755)."]}